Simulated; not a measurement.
{"formula": "Cm2Br5", "space_group": "P2_1/m", "property": "Bader charges", "method": {"name": "r²SCAN+rVV10, with Bader's analysis of the density", "program": "our DFT code", "known_error": "In our tests on over 100 crystals, our DFT code's and VASP's mean charges of an element differed by 0.01 e in the median, and by about 0.3 e at most, in perchlorates, where our DFT code's match a calculation with all the electrons."}, "notes": ["A Bader charge is not an oxidation state: in a salt it's usually smaller, and in an alloy it also counts how the atoms share the space.", "Our own script averages the atoms' charges, and gives any maximum of the density on a bond between two like atoms of a non-metal or metalloid to those atoms.", "The values leave out spin–orbit coupling.", "The remaining notes are on the crystal's structure and ground state.", "Nearly all the compounds of Cm from which the hull is built are copies of like elements' compounds, so a missing competing phase is likelier than usual.", "A non-collinear magnetic order, of which none was calculated, may be lower.", "The ground state's band edges weren't searched for again with spin–orbit coupling, so its gap with that may be too wide. The ground state's two gaps alone don't show whether spin–orbit coupling has inverted the bands.", "With spin–orbit coupling a gap in r²SCAN+rVV10 is usually too narrow, unless the bands are inverted, so it needn't be nearer the real one than the gap without.", "r²SCAN+rVV10 can choose the wrong magnetic order, or give one to a crystal that really has none."], "caution": "The crystal's structure or ground state is in some doubt; see the notes after the results.", "values": {"mean_charges_e": {"Cm": 1.68, "Br": -0.67}, "mean_basin_volumes_Å3": {"Cm": 21.5, "Br": 33.0}}, "structure": {"cell": {"a": 7.867, "b": 4.051, "c": 13.161, "beta": 89.96}, "sites": [["Cm", "2e", 0.0799, 0.25, 0.3409], ["Cm", "2e", 0.59, 0.25, 0.8415], ["Br", "2e", 0.145, 0.25, 0.1169], ["Br", "2e", 0.1596, 0.25, 0.7258], ["Br", "2e", 0.4545, 0.25, 0.3197], ["Br", "2e", 0.6444, 0.25, 0.0727], ["Br", "2e", 0.8084, 0.25, 0.5089]], "relaxed_in": "r²SCAN+rVV10", "starting_structure": "a guess, made by putting other elements into another crystal's structure, with its cell estimated from like compounds, by learned potentials and a fit to DFT's volumes"}, "ground_state": {"method": "r²SCAN+rVV10", "program": "our DFT code", "energy_above_hull_meV_per_atom": 0, "magnetic_order": "antiferromagnetic"}, "notes_on_the_results": {"notes": ["The remaining notes are on the crystal's structure and ground state.", "In r²SCAN+rVV10, a gap as narrow as this crystal's is often half the real one, or less."]}, "run_times": {"this_property": ["Our DFT code, r²SCAN+rVV10 single point with Bader charges (28 atoms, 48 k-points, spin-polarised): 97 s on 16 vCPUs (Intel Xeon)."]}}